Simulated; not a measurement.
{"material": "P-6m2 MoP(10-10) on P6₃/m Ba₄Ta₂O₉(10-10)", "family": "metals on semiconductors and insulators", "design": {"substrate": "Ba4Ta2O9", "film": "MoP", "fit": 1}, "method": "One abrupt interface between two stoichiometric slabs in vacuum, at 0 K, with the film strained to the substrate. Indices are on the axes of each space group's standard setting. Each crystal was relaxed beforehand in r²SCAN+rVV10 in VASP. The learned potential PET-MAD ranked its faces and endings, and with D3 chose the arrangement, and but for magnetic metals and some other magnets set the film's thinning and inner displacements and each slab's far face, which DFT holds as they are. r²SCAN+rVV10 in our DFT code (PAW, 480 eV, dipole correction) relaxed up to 6 Å on each side of the interface, and the same atoms of each slab alone, for up to three pairs of endings. The values are those of the pair with the highest work of separation less the cost of its two cuts, which is the potential's less what the bare slabs gain in DFT. Band edges are those of the unstrained bulk crystals in HSE06, plus any spin–orbit shift from r²SCAN in VASP, lined up by the atoms' potentials in each slab's middle, and followed to the interface along any field there.", "check_against_measurements": {"summary": "The barriers were compared with published measurements on 249 pairs, whatever face was measured and with a pair's two barriers related by its measured gap, and were 0.45 eV off for electrons and 0.53 for holes (root mean square), with the largest misses on wide gaps. Their differences between two substrates under one metal beat predicting none, though for electrons only narrowly without the gaps of over 5 eV, but those between two metals on one substrate didn't: they were 0.44 eV off against 0.38, though 70% of those measured at 0.2 eV or more had the right sign. The works were compared with those of 62 pairs, mostly from liquid drops on ceramics or glass and then raised by 28% (the median by which the solid metals' calculated surface energies exceed their liquids' measured surface tensions), and were 0.76 J/m² too high on average, most of all on nitrides, SiC and diamond, and their differences were worse than predicting none (1.04 against 0.54 J/m²). The dipole is unchecked. Where two metals' barriers were calculated to differ by 0.65 eV or more, the measured difference was typically a third of that, so a ranking of metals is the calculation's, and may not hold in real contacts. The 25 electron barriers that were calculated at 0.6 eV or less, with 1.5 eV or more for holes, were 0.5 eV too low on average. About a fifth of the library was added after this comparison: most of its magnets, ordered alloys and semimetals, every crystal of over 24 atoms, and those with Pr, Nd or a noble gas. Eleven electron barriers with those metals, seven of them Cr's, were then 0.77 eV off, or 0.43 without Cr on BN, which was 2.2 eV too low. Three more were stopped unfinished.", "properties": {"electron barrier": {"bar": "missed, with an error in a change of substrate of 0.63 eV, against a bar of 0.40 and 1.31 for predicting no change", "least_change_taken_as_resolved": "0.65 eV"}, "hole barrier": {"bar": "missed, with an error in a change of substrate of 0.80 eV, against a bar of 0.40 and 1.71 for predicting no change", "least_change_taken_as_resolved": "0.8 eV"}}, "failed": {"a barrier's change between two metals on one substrate": "an error of 0.44 eV, against a bar of 0.40 and 0.38 for predicting no change", "work of separation": "an error in a change of 1.04 J/m², against a bar of 0.45 and 0.54 for predicting no change"}}, "known_limit": "Against measurements of liquid metals on crystals with a gap, this method's works of separation did worse than predicting no change. They are those of ideal, clean faces, and can be many times the measured ones, above all on diamond, SiC and nitrides.", "warnings": ["Only those faces of Ba₄Ta₂O₉ that have small cells were tried, so it may have one of lower energy.", "Nothing tests how far the two crystals would react in time, or whether this interface could be grown. Other faces, endings or oxygen contents can give very different values."], "caution": "Some of these results are doubtful; see the notes after them.", "substrate": {"formula": "Ba4Ta2O9", "space_group": "P6_3/m", "lattice_lengths_A": [6.069, 6.069, 16.417], "face": "(10-10)", "cells_in_the_ending": 1, "outer_planes_before_relaxing": "Ba₂O₂, O at 0.7 Å, O at 1.2 Å, Ta₂ at 1.8 Å (the cut goes through a plane of O₃, and leaves it partly filled, with O)", "on_the_relaxed_bare_face": "each element's outermost atom lies at a depth of 0.0 Å for O, 0.0 Å for Ba and 1.6 Å for Ta", "hse06_gap_eV": 5.6, "r2scan_rvv10_gap_without_spin_orbit_coupling_eV": 4.56, "spin_orbit_coupling_included": true, "bare_ionisation_energy_eV": 4.69, "bare_electron_affinity_eV": -0.91}, "film": {"formula": "MoP", "space_group": "P-6m2", "lattice_lengths_A": [3.229, 3.229, 3.18], "face": "(10-10)", "cells_in_the_ending": 1, "outer_planes_before_relaxing": "P, Mo at 0.9 Å, P at 2.8 Å", "on_the_relaxed_bare_face": "each element's outermost atom lies at a depth of 0.0 Å for P and 1.1 Å for Mo", "note": "The lattice lengths are the unstrained crystal's, and the bare levels the strained film's.", "bare_work_function_eV": 5.39}, "fit": "10 cells of MoP(10-10) on 1 of Ba₄Ta₂O₉(10-10), with [0001] along [1-210], in 99.6 Å² and 220 atoms; the film is strained by +1.7% and −4.6% in the plane and +1.7% along its normal", "values": {"electron_barrier_eV": 4.76, "hole_barrier_eV": 0.84, "work_of_separation_J_per_m2": 0.31, "shortest_distance_across_A": 3.23, "interface_dipole_eV": 1.53}, "standard_errors": {}, "definitions": {"electron_barrier_eV": "The substrate's conduction edge less the Fermi level.", "hole_barrier_eV": "The Fermi level less the substrate's valence edge.", "work_of_separation_J_per_m2": "The energy to part the interface into two relaxed slabs, with the film still strained.", "shortest_distance_across_A": "The shortest distance between an atom of the substrate and one of the film.", "interface_dipole_eV": "How far joining raises the film's levels against the substrate's, from where a common vacuum level puts them."}, "search": ["the learned potential PET-MAD, with D3's dispersion, relaxed 32 placings, and has a work of separation of 0.57 J/m² for this one", "Ba₄Ta₂O₉ ends, before relaxing and in one cell of its face, in Ba₂O₂, O at 0.7 Å, O at 1.2 Å, Ta₂ at 1.8 Å (the cut goes through a plane of O₃, and leaves it partly filled, with O)", "MoP ends, before relaxing and in one cell of its face, in P, Mo at 0.9 Å, P at 2.8 Å"], "other_endings": [], "bonding": "shortest distance across 3.23 Å (P–O, the film's atom first); contacts within 1.17 times their covalent radii and 0.7 Å of both atoms' shortest: P–Ba 8.0 per nm² at 3.52–3.72 Å, Mo–Ba 2.0 per nm² at 3.95 Å", "structure": {"cell_A": [[6.069, 0.0, 0.0], [0.0, 16.417, 0.0], [0.0, 0.0, 51.2]], "symbols": "Ba Ba O O O O Ta Ta O O O O O Ba Ba Ba Ba O O O O O Ba Ba Ta Ta O O O O O O O O Ba Ba Ta Ta O O O O O Ba Ba Ba Ba O O O O O Ba Ba Ta Ta O O O O O O O O Ba Ba Ta Ta O O O O O Ba Ba Ba Ba O O O O O Ba Ba Ta Ta O O O O O O O O Ba Ba Ta Ta O O O O O Ba Ba Ba Ba O O O O O Ta Ta O O O O Ba Ba Mo P Mo P Mo P Mo P Mo P Mo P Mo P Mo P Mo P Mo P Mo P Mo P Mo P Mo P Mo P Mo P Mo P Mo P Mo P Mo P Mo P Mo P Mo P Mo P Mo P Mo P Mo P Mo P Mo P Mo P Mo P Mo P Mo P Mo P Mo P Mo P Mo P Mo P Mo P Mo P Mo P Mo P Mo P Mo P Mo P Mo P Mo P Mo P Mo P Mo P", "substrate_atoms": 120, "positions_from_the_learned_potential_A": [[3.09, 14.19, 6.78], [3.08, 10.43, 6.78], [5.56, 9.93, 6.78], [5.57, 14.69, 6.79], [1.23, 12.31, 7.41], [4.56, 12.31, 7.85], [0.01, 10.81, 8.33], [0.02, 13.81, 8.33], [1.65, 14.68, 8.79], [1.64, 9.92, 8.79], [4.83, 10.02, 9.54], [4.84, 14.6, 9.54], [0.3, 12.31, 9.9], [3.04, 12.32, 10.17], [3.11, 4.1, 10.53], [3.06, 16.41, 10.18], [3.05, 8.21, 10.19], [5.85, 4.1, 10.52], [1.49, 6.36, 10.89], [1.49, 1.84, 10.89], [4.53, 1.69, 11.39], [4.53, 6.51, 11.39], [6.06, 14.26, 11.87], [6.06, 10.38, 11.86], [0.06, 5.6, 11.85], [0.06, 2.6, 11.85], [2.64, 9.97, 11.99], [2.64, 14.66, 11.99], [1.48, 4.1, 12.54], [4.2, 12.31, 12.64], [4.83, 4.1, 12.89], [1.58, 12.31, 13.14], [0.42, 6.43, 13.54], [0.42, 1.77, 13.54], [3.03, 2.17, 13.65], [3.03, 6.04, 13.65], [3.03, 10.83, 13.65], [3.03, 13.8, 13.65], [4.66, 14.64, 14.11], [4.66, 9.98, 14.11], [1.82, 9.98, 14.83], [1.82, 14.64, 14.83], [3.32, 12.31, 15.17], [0.0, 12.31, 15.4], [0.0, 4.1, 15.4], [0.0, 0.0, 15.4], [0.0, 8.21, 15.4], [2.74, 4.1, 15.64], [4.25, 6.43, 15.97], [4.25, 1.77, 15.97], [1.4, 1.77, 16.69], [1.4, 6.43, 16.69], [3.03, 14.25, 17.15], [3.03, 10.38, 17.15], [3.03, 5.59, 17.15], [3.03, 2.62, 17.15], [5.65, 9.98, 17.26], [5.65, 14.64, 17.26], [4.49, 4.1, 17.66], [1.17, 12.31, 17.9], [1.87, 4.1, 18.16], [4.61, 12.31, 18.4], [3.45, 6.43, 18.8], [3.45, 1.77, 18.8], [0.0, 2.17, 18.91], [0.0, 6.04, 18.91], [0.0, 10.83, 18.91], [0.0, 13.8, 18.91], [1.63, 14.64, 19.37], [1.63, 9.98, 19.37], [4.85, 9.98, 20.09], [4.85, 14.64, 20.09], [0.29, 12.31, 20.42], [3.03, 12.31, 20.66], [3.03, 4.1, 20.66], [3.03, 0.0, 20.66], [3.03, 8.21, 20.66], [5.78, 4.1, 20.89], [1.21, 6.43, 21.23], [1.21, 1.77, 21.23], [4.44, 1.77, 21.95], [4.44, 6.43, 21.95], [6.07, 14.25, 22.41], [6.07, 10.38, 22.41], [6.07, 5.59, 22.41], [6.07, 2.62, 22.41], [2.62, 9.98, 22.52], [2.62, 14.64, 22.52], [1.45, 4.1, 22.9], [4.27, 12.31, 23.15], [4.92, 4.1, 23.4], [1.54, 12.31, 23.51], [0.4, 6.49, 24.03], [0.4, 1.72, 24.03], [3.04, 2.19, 24.21], [3.04, 6.02, 24.21], [2.97, 10.8, 24.21], [2.97, 13.82, 24.21], [4.57, 14.71, 24.68], [4.57, 9.9, 24.68], [1.53, 10.06, 25.16], [1.54, 14.57, 25.16], [3.25, 12.31, 25.53], [5.99, 12.32, 25.52], [0.02, 4.11, 25.96], [6.06, 0.06, 25.95], [6.06, 8.16, 25.95], [2.76, 4.11, 26.06], [4.27, 6.38, 26.42], [4.27, 1.83, 26.41], [1.41, 1.75, 27.26], [1.42, 6.46, 27.26], [3.08, 5.6, 27.71], [3.08, 2.6, 27.71], [4.55, 4.1, 28.15], [1.9, 4.1, 28.59], [3.63, 6.56, 29.17], [3.64, 1.65, 29.17], [0.04, 2.24, 29.45], [0.03, 5.99, 29.44], [3.0, 5.75, 44.42], [4.52, 7.39, 43.68], [3.0, 7.4, 41.76], [4.52, 9.04, 40.81], [3.0, 5.75, 38.92], [4.52, 7.4, 37.97], [3.0, 7.39, 36.09], [4.52, 9.03, 35.13], [3.01, 9.03, 33.27], [4.51, 7.38, 32.22], [3.0, 2.47, 44.42], [4.52, 4.11, 43.68], [3.0, 4.11, 41.76], [4.52, 5.76, 40.81], [3.0, 2.47, 38.92], [4.52, 4.11, 37.97], [3.0, 4.11, 36.09], [4.51, 5.75, 35.14], [3.0, 5.74, 33.27], [4.54, 4.11, 32.18], [3.0, 15.6, 44.42], [4.52, 0.82, 43.68], [3.0, 0.83, 41.76], [4.52, 2.47, 40.81], [3.0, 15.6, 38.92], [4.52, 0.83, 37.97], [3.0, 0.82, 36.09], [4.51, 2.47, 35.14], [3.0, 2.47, 33.27], [4.51, 0.83, 32.22], [3.0, 12.32, 44.42], [4.52, 13.96, 43.68], [3.0, 13.96, 41.76], [4.52, 15.61, 40.81], [3.0, 12.32, 38.92], [4.52, 13.96, 37.97], [3.0, 13.96, 36.09], [4.52, 15.6, 35.13], [3.01, 15.6, 33.27], [4.52, 13.96, 32.28], [3.0, 9.03, 44.42], [4.52, 10.68, 43.68], [3.0, 10.68, 41.76], [4.52, 12.32, 40.81], [3.0, 9.04, 38.92], [4.52, 10.68, 37.97], [3.0, 10.67, 36.09], [4.52, 12.32, 35.14], [3.0, 12.32, 33.27], [4.52, 10.67, 32.28], [6.04, 5.75, 44.42], [1.48, 7.39, 43.68], [6.04, 7.4, 41.76], [1.48, 9.04, 40.81], [6.04, 5.75, 38.92], [1.48, 7.4, 37.97], [6.04, 7.39, 36.09], [1.48, 9.03, 35.13], [6.04, 9.02, 33.27], [1.49, 7.39, 32.19], [6.04, 2.47, 44.42], [1.48, 4.11, 43.68], [6.04, 4.11, 41.76], [1.48, 5.76, 40.81], [6.04, 2.47, 38.92], [1.48, 4.11, 37.97], [6.04, 4.11, 36.09], [1.49, 5.75, 35.14], [6.03, 5.75, 33.3], [1.46, 4.11, 32.19], [6.04, 15.6, 44.42], [1.48, 0.82, 43.68], [6.04, 0.83, 41.76], [1.48, 2.47, 40.81], [6.04, 15.6, 38.92], [1.48, 0.83, 37.97], [6.04, 0.83, 36.09], [1.49, 2.47, 35.14], [6.03, 2.46, 33.3], [1.49, 0.83, 32.19], [6.04, 12.32, 44.42], [1.48, 13.96, 43.68], [6.04, 13.96, 41.76], [1.48, 15.61, 40.81], [6.04, 12.32, 38.92], [1.48, 13.96, 37.97], [6.04, 13.96, 36.09], [1.48, 15.6, 35.13], [6.04, 15.61, 33.27], [1.48, 13.97, 32.27], [6.04, 9.03, 44.42], [1.48, 10.68, 43.68], [6.04, 10.68, 41.76], [1.48, 12.32, 40.81], [6.04, 9.04, 38.92], [1.48, 10.68, 37.97], [6.04, 10.67, 36.09], [1.48, 12.32, 35.14], [6.04, 12.31, 33.27], [1.48, 10.67, 32.27]], "relaxed_positions_A": [[3.09, 14.19, 6.78], [3.08, 10.43, 6.78], [5.56, 9.93, 6.78], [5.57, 14.69, 6.79], [1.23, 12.31, 7.41], [4.56, 12.31, 7.85], [0.01, 10.81, 8.33], [0.02, 13.81, 8.33], [1.65, 14.68, 8.79], [1.64, 9.92, 8.79], [4.83, 10.02, 9.54], [4.84, 14.6, 9.54], [0.3, 12.31, 9.9], [3.04, 12.32, 10.17], [3.11, 4.1, 10.53], [3.06, 16.41, 10.18], [3.05, 8.21, 10.19], [5.85, 4.1, 10.52], [1.49, 6.36, 10.89], [1.49, 1.84, 10.89], [4.53, 1.69, 11.39], [4.53, 6.51, 11.39], [6.06, 14.26, 11.87], [6.06, 10.38, 11.86], [0.06, 5.6, 11.85], [0.06, 2.6, 11.85], [2.64, 9.97, 11.99], [2.64, 14.66, 11.99], [1.48, 4.1, 12.54], [4.2, 12.31, 12.64], [4.83, 4.1, 12.89], [1.58, 12.31, 13.14], [0.42, 6.43, 13.54], [0.42, 1.77, 13.54], [3.03, 2.17, 13.65], [3.03, 6.04, 13.65], [3.03, 10.83, 13.65], [3.03, 13.8, 13.65], [4.66, 14.64, 14.11], [4.66, 9.98, 14.11], [1.82, 9.98, 14.83], [1.82, 14.64, 14.83], [3.32, 12.31, 15.17], [0.0, 12.31, 15.4], [0.0, 4.1, 15.4], [0.0, 0.0, 15.4], [0.0, 8.21, 15.4], [2.74, 4.1, 15.64], [4.25, 6.43, 15.97], [4.25, 1.77, 15.97], [1.4, 1.77, 16.69], [1.4, 6.43, 16.69], [3.03, 14.25, 17.15], [3.03, 10.38, 17.15], [3.03, 5.59, 17.15], [3.03, 2.62, 17.15], [5.65, 9.98, 17.26], [5.65, 14.64, 17.26], [4.49, 4.1, 17.66], [1.17, 12.31, 17.9], [1.87, 4.1, 18.16], [4.61, 12.31, 18.4], [3.45, 6.43, 18.8], [3.45, 1.77, 18.8], [0.0, 2.17, 18.91], [0.0, 6.04, 18.91], [0.0, 10.83, 18.91], [0.0, 13.8, 18.91], [1.63, 14.64, 19.37], [1.63, 9.98, 19.37], [4.85, 9.98, 20.09], [4.85, 14.64, 20.09], [0.29, 12.31, 20.42], [3.03, 12.31, 20.66], [3.03, 4.1, 20.66], [3.03, 0.0, 20.66], [3.03, 8.21, 20.66], [5.78, 4.1, 20.89], [1.21, 6.43, 21.23], [1.21, 1.77, 21.23], [4.44, 1.77, 21.95], [4.44, 6.43, 21.95], [6.07, 14.25, 22.41], [6.07, 10.38, 22.41], [6.07, 5.59, 22.41], [6.07, 2.62, 22.41], [2.62, 9.98, 22.52], [2.62, 14.64, 22.52], [1.45, 4.1, 22.93], [4.26, 12.31, 23.18], [4.9, 4.1, 23.41], [1.56, 12.31, 23.53], [0.4, 6.47, 24.05], [0.4, 1.74, 24.06], [3.04, 2.17, 24.18], [3.04, 6.04, 24.18], [2.97, 10.8, 24.21], [2.97, 13.83, 24.21], [4.58, 14.72, 24.66], [4.58, 9.91, 24.66], [1.56, 10.07, 25.2], [1.56, 14.55, 25.2], [3.3, 12.31, 25.53], [6.0, 12.31, 25.56], [0.0, 4.1, 25.89], [6.05, 0.02, 25.91], [6.05, 8.18, 25.91], [2.74, 4.1, 26.14], [4.29, 6.37, 26.47], [4.29, 1.84, 26.48], [1.41, 1.74, 27.25], [1.41, 6.47, 27.25], [3.05, 5.6, 27.71], [3.05, 2.61, 27.71], [4.54, 4.1, 28.18], [1.85, 4.11, 28.61], [3.55, 6.51, 29.25], [3.55, 1.7, 29.25], [-0.01, 2.22, 29.32], [-0.01, 5.99, 29.32], [3.02, 5.75, 44.39], [4.53, 7.39, 43.65], [3.02, 7.39, 41.73], [4.53, 9.03, 40.78], [3.02, 5.75, 38.89], [4.53, 7.39, 37.94], [3.02, 7.39, 36.05], [4.53, 9.03, 35.11], [3.02, 9.03, 33.24], [4.54, 7.39, 32.2], [3.02, 2.46, 44.39], [4.53, 4.1, 43.65], [3.02, 4.11, 41.73], [4.53, 5.75, 40.78], [3.02, 2.47, 38.89], [4.53, 4.11, 37.94], [3.02, 4.11, 36.05], [4.53, 5.75, 35.11], [3.02, 5.74, 33.24], [4.55, 4.11, 32.16], [3.02, 15.6, 44.39], [4.53, 0.82, 43.65], [3.02, 0.82, 41.73], [4.53, 2.47, 40.78], [3.02, 15.6, 38.89], [4.53, 0.82, 37.94], [3.02, 0.82, 36.05], [4.53, 2.47, 35.11], [3.02, 2.47, 33.24], [4.54, 0.83, 32.2], [3.02, 12.31, 44.39], [4.53, 13.95, 43.65], [3.02, 13.96, 41.73], [4.53, 15.6, 40.78], [3.02, 12.32, 38.89], [4.53, 13.96, 37.94], [3.02, 13.96, 36.05], [4.53, 15.6, 35.11], [3.02, 15.6, 33.24], [4.53, 13.96, 32.18], [3.02, 9.03, 44.39], [4.53, 10.67, 43.65], [3.02, 10.67, 41.73], [4.53, 12.32, 40.78], [3.02, 9.03, 38.89], [4.53, 10.67, 37.94], [3.02, 10.68, 36.05], [4.54, 12.32, 35.1], [3.02, 12.32, 33.25], [4.53, 10.67, 32.18], [6.05, 5.75, 44.39], [1.5, 7.39, 43.65], [6.05, 7.39, 41.73], [1.5, 9.03, 40.78], [6.05, 5.75, 38.89], [1.5, 7.39, 37.94], [6.05, 7.39, 36.05], [1.5, 9.03, 35.11], [6.05, 9.03, 33.25], [1.5, 7.39, 32.18], [6.05, 2.46, 44.39], [1.5, 4.1, 43.65], [6.05, 4.11, 41.73], [1.5, 5.75, 40.78], [6.05, 2.47, 38.89], [1.5, 4.11, 37.94], [6.05, 4.11, 36.05], [1.51, 5.75, 35.11], [6.05, 5.75, 33.27], [1.48, 4.11, 32.17], [6.05, 15.6, 44.39], [1.5, 0.82, 43.65], [6.05, 0.82, 41.73], [1.5, 2.47, 40.78], [6.05, 15.6, 38.89], [1.5, 0.82, 37.94], [6.05, 0.82, 36.05], [1.51, 2.47, 35.11], [6.05, 2.47, 33.27], [1.5, 0.83, 32.18], [6.05, 12.31, 44.39], [1.5, 13.95, 43.65], [6.05, 13.96, 41.73], [1.5, 15.6, 40.78], [6.05, 12.32, 38.89], [1.5, 13.96, 37.94], [6.05, 13.96, 36.05], [1.5, 15.6, 35.11], [6.05, 15.6, 33.25], [1.5, 13.96, 32.18], [6.05, 9.03, 44.39], [1.5, 10.67, 43.65], [6.05, 10.67, 41.73], [1.5, 12.32, 40.78], [6.05, 9.03, 38.89], [1.5, 10.67, 37.94], [6.05, 10.67, 36.05], [1.5, 12.32, 35.1], [6.05, 12.32, 33.24], [1.5, 10.67, 32.18]], "largest_force_eV_per_A": 0.025}, "notes_on_the_results": {"warnings": ["The slab of Ba₄Ta₂O₉ carries a field, by which its levels are put 0.12 eV higher at the interface than in its middle. The values are less sure for that.", "Ba₄Ta₂O₉'s bare levels, and so the dipole, are those of its partly filled plane, and may be far from a real surface's. So may the line-up, where the crystals hardly bond."]}, "run_times": ["structure search with the learned potential PET-MAD and D3 (220 atoms): 347 s on 16 vCPUs (AMD EPYC).", "r²SCAN+rVV10 potentials and edges of a bulk crystal in our DFT code (30 atoms): 9 s on 16 vCPUs (AMD EPYC).", "HSE06 band edges of a bulk crystal in our DFT code (30 atoms): 21 s on 60 vCPUs (AMD EPYC).", "r²SCAN+rVV10 relaxation of a slab in our DFT code, 3 runs (100 to 220 atoms): 203 to 3,699 s each on 16 vCPUs (Intel Xeon).", "r²SCAN+rVV10 single point of a slab in our DFT code (220 atoms): 1,086 s on 60 vCPUs (Intel Xeon).", "r²SCAN+rVV10 single point of a slab in our DFT code, 2 runs (100 to 120 atoms): 40 to 151 s each on 16 vCPUs (AMD EPYC, Intel Xeon)."]}